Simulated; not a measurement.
{"formula": "Ra2LaPtO6", "space_group": "Fm-3m", "property": "orbital make-up of the electronic states", "method": {"name": "r²SCAN, with Löwdin's projections of the states", "program": "our DFT code", "known_error": "In our tests on 61 crystals, our DFT code and VASP agreed within 0.05 eV on a centre and 1 point on a share nine times in ten, but another choice of orbitals often changes a share by 10 to 60% of itself, and typically moves a centre by 0.1 eV, or by 0.3 for an early metal's d and 0.7 for a metal's p."}, "notes": ["Our DFT code projects the states on free atoms' orbitals, made orthogonal by Löwdin's method, and our own script averages over energy, so counts and shares are approximate.", "A shell's centre is the mean energy of the middle 80% of its filled states, over all its element's atoms, and its marks are the means around their 10% and 90% points. Its count includes its share of the bonds, so a formally empty shell has one too.", "What a shell has below the lowest energy that is counted, as in the 2s bands of N, O and F, is left out, so its count can be short.", "Energies are from the Fermi level, and states are counted down to −12 eV. A shell may have gaps between its marks, so its centre is a mean and needn't be a level. Weight in a distant band can pull a mark far out, and the centre too.", "Densities of states are of both spins, and are converged to about 5%, except beside narrow peaks and in dips. Those at the Fermi level are averaged over about 0.1 eV, so beside a steep edge they take in its tail.", "The rest of the states lies in shells that aren't named, such as most elements' outer s, or in no orbital, as between the atoms. Most metals' empty p shells aren't projected on, so their neighbours' counts and shares take in part of that weight.", "The empty d shell of Ra is projected on for the shares, and not for the counts.", "The d shells of Ra and La are wide enough to take in part of the neighbours' states, so their weight in the filled states and at the Fermi level can be too high.", "The f shell of La is empty in the free atom, so its count is mixed in from other states, and its weight in the filled states and at the Fermi level depends much on the projection.", "These states are calculated without spin–orbit coupling, which would split Pt 5d.", "The remaining notes are on the crystal's structure and ground state.", "Nearly all the compounds of Ra from which the hull is built are copies of like elements' compounds, so a missing competing phase is likelier than usual.", "Without a U, r²SCAN can turn an insulating oxide or halide with moments into a metal.", "The magnetic orders were compared without spin–orbit coupling, which is strong on Pt, and can change which is lowest.", "r²SCAN can give a metal moments that are too large, or that the real one lacks, and can choose the wrong order."], "caution": "The crystal's structure or ground state is in some doubt; see the notes after the results.", "structure": {"cell": {"a": 8.66}, "sites": [["Ra", "8c", 0.25, 0.25, 0.25], ["La", "4a", 0, 0, 0], ["Pt", "4b", 0.5, 0.5, 0.5], ["O", "24e", 0.2707, 0, 0]], "relaxed_in": "r²SCAN", "starting_structure": "a guess, made by putting other elements into another crystal's structure, with its cell estimated from like compounds, by learned potentials and a fit to DFT's volumes"}, "values": {"filled_shells": {"La 5d": {"electrons_per_atom": 1.5, "centre_eV": -3.19, "lower_mark_eV": -7.9, "upper_mark_eV": -1.1}, "La 4f": {"electrons_per_atom": 0.3, "centre_eV": -2.05, "lower_mark_eV": -4.9, "upper_mark_eV": -0.5}, "Pt 5d": {"electrons_per_atom": 7.3, "centre_eV": -4.28, "lower_mark_eV": -5.9, "upper_mark_eV": -0.3}, "O 2p": {"electrons_per_atom": 5.0, "centre_eV": -2.42, "lower_mark_eV": -5.3, "upper_mark_eV": -0.8}}, "states_at_the_fermi_level_per_eV_per_atom": 0.56, "mean_states_per_eV_per_atom_in_ranges_from_the_fermi_level": {"−1.5 to 0 eV": 0.73, "−0.3 to 0 eV": 0.59, "0 to 0.3 eV": 0.33, "0 to 1.5 eV": 0.067}, "shares_at_the_fermi_level_percent": {"O 2p": 54, "Pt 5d": 38, "Ra 6d": 4, "La 5d": 1, "La 4f": 1, "the rest": 3}, "states_at_the_fermi_level_per_eV_per_atom_of_its_element": {"Ra 6d": 0.1, "La 5d": 0.062, "La 4f": 0.06, "Pt 5d": 2.12, "O 2p": 0.5}}, "ground_state": {"method": "r²SCAN", "program": "our DFT code", "energy_above_hull_meV_per_atom": 0, "magnetic_order": "ferromagnetic"}, "notes_on_the_results": {"notes": ["Within 1.5 eV of the Fermi level the density of states, per eV and atom and averaged over about 0.1 eV, is highest (1.21) at −1.45 eV. It stays above half of that from −2.53 to −0.98 eV, which reaches beyond those 1.5 eV. Within 1.5 eV of the Fermi level it is lowest (0.000) at the upper end of that range.", "The remaining notes are on the crystal's structure and ground state.", "The Pt ions lie on a symmetry axis and, by a rough count from the net moment, may have their d level partly filled. Uniform strains that split it led to no clearly lower state, but no run started from a Jahn–Teller distortion that alternates from ion to ion. So r²SCAN could have missed a gap that needs such a distortion, or an order of the orbitals or charges.", "Spin–orbit coupling takes the ground state's largest spin moment from 0.35 to 0.20 μB."]}, "run_times": {"this_property": ["Our DFT code, r²SCAN single point with density of states, 2 runs (10 atoms, 7×7×7 k-mesh, 13×13×13 k-mesh for the density of states, spin-polarised): 12 to 27 s each on 16 vCPUs.", "Of these, the runs added for the analysis of the shells (methods run: r²SCAN) used 3.2 vCPU-minutes.", "Of these, the runs added for the analysis of the Fermi level (methods run: r²SCAN) used 7.2 vCPU-minutes.", "A calculation may also rest on runs that weren't added for it."]}}